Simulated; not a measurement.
{"formula": "VWP4", "space_group": "Cm", "property": "magnetocrystalline anisotropy and orbital moments", "method": {"name": "r²SCAN with spin–orbit coupling, in the projected form, by second variation, summed by tetrahedra", "program": "dft", "known_error": "On 20 ferromagnetic metals in our tests, given their measured structures and orders, it had the measured easy direction for 16 and the anisotropy constant within a factor of two for 10, but another order can reverse its sign. r²SCAN has no unique form for spins that can tilt. On 60 random magnets with small cells, in the DFT code but with smearing, older PAW data and coarser k-meshes, the spin–orbit part in its multicollinear form, which we trust less, differed from the projected form's by a median of 21%, and had the other sign for 6. In the projected form, second variation came within 10% of self-consistent runs for 56 of the 58 of those that had both."}, "notes": ["With so heavy an element, second variation can be a third off a self-consistent result.", "The anisotropy is for 0 K, and includes the dipolar energy. We haven't tested the orbital moments against measurements.", "An element's sites are numbered as they come in the structure."], "caution": "The crystal's structure or ground state is in some doubt; see the notes after the results.", "values": {"anisotropy_constant_MJ_per_m3": 0.25, "anisotropy_energy_meV_per_magnetic_atom": 0.13, "easy_axis": "[1 0 0.71]", "hard_axis": "b", "direction_is_clear_of_the_k_point_error": true, "spin_magnetisation_T": 0.08, "orbital_moments_μB": {"spins along [1 0 0.71]": {"V": -0.012}, "spins along [−0.15 0 1]": {"V": 0.001}}}, "structure": {"cell": {"a": 8.482, "b": 3.166, "c": 7.292, "beta": 119.2}, "sites": [["V", "2a", 0, 0, 0], ["W", "2a", 0.3172, 0, 0.4045], ["P", "2a", 0.0211, 0, 0.6812], ["P", "2a", 0.302, 0, 0.7369], ["P", "2a", 0.5572, 0, 0.2954], ["P", "2a", 0.7567, 0, 0.101]], "relaxed_in": "r²SCAN", "starting_structure": "a guess, made by putting other elements into another crystal's structure, and relaxing or resizing it with learned potentials"}, "ground_state": {"method": "r²SCAN", "program": "dft", "energy_above_hull_meV_per_atom": 10, "magnetic_order": "ferromagnetic"}, "notes_on_the_results": {"notes": ["Spin–orbit coupling is added to the collinear state by second variation. In r²SCAN the spin moments within atomic spheres are V 0.46, W 0.12, P4 −0.03 μB.", "The easiest direction is [1 0 0.71]. Spins along [−0.15 0 1] cost 0.132 meV per magnetic atom more, and along b, the hardest, 0.160. The barrier between the first two is K = 0.247 MJ/m³, to within about 0.063 from the k-points and how they are summed.", "In meV per magnetic atom, the energy along [−0.15 0 1] less that along [1 0 0.71] is made of +0.130 from spin–orbit coupling in second variation with smearing, +0.002 from removing the smearing and +0.000 from the dipolar fields between the atoms (without a sample's shape). Half the change in each element's spin–orbit energy is V −0.002, W +0.124, P +0.002. That splits what two elements cause together equally between them, and would add up to the first part if second order were exact.", "Orbital moments are means over a site's atoms, projected on orthogonalised (Löwdin) atomic orbitals, in second variation, and positive where parallel to the atom's spin.", "The anisotropy field 2|K|/M would be 7.5 T and the hardness 6.70, but no field, magnetic hardness or energy product is given as a value where μ₀M is under 0.2 T.", "The dipolar part is summed over the spin density of the run without spin–orbit coupling. It leaves out each atom's field on itself, taking an atom to be all the points that lie nearest to it.", "In its projected form, r²SCAN sees the spin density only along the direction that is being tested, so a tilt of the spins away from that direction has no exchange field.", "The finest k-mesh has 14,175 points. The directions' energies are summed on it by tetrahedra, which have no smearing but converge more slowly with the k-mesh. The density, the spin and orbital moments and the elements' shares have a Gaussian smearing of 0.1 eV. The PAW data and the cutoff, of 429 eV, are the defaults of the DFT code.", "The remaining notes are on the crystal's structure and ground state.", "DFT often gives a metal weak moments that the real one lacks, so this one's may not be real."]}, "run_times": {"this_property": ["r²SCAN single point (6 atoms, 525 k-points, spin-polarised): 17 s on 4 vCPUs (Intel Xeon).", "NumPy and SciPy, dipolar sum over the spin density: 2 s on 4 vCPUs (Intel Xeon).", "r²SCAN single point with force-theorem magnetic anisotropy, continued from the converged state, 2 runs (6 atoms, 525 k-points, spin-polarised): 2.3 min (4,200-point k-mesh for the non-self-consistent bands) and 6.4 min (14,175-point k-mesh for the non-self-consistent bands) on 4 vCPUs (Intel Xeon).", "Together these used 36 vCPU-minutes."]}}